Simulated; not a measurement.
{"formula": "Y2Ni5C3", "space_group": "P4/mbm", "property": "plasma frequency and Fermi velocity", "method": {"name": "r²SCAN", "program": "The DFT code and BoltzTraP2 26.3.1", "known_error": "In our tests on 28 metals, its plasma frequencies missed the measured ones by 13% in the median and were mostly too high, most of all in the magnets Fe and FeSn, at 1.7 and 2.6 times the measured."}, "notes": ["BoltzTraP2 interpolated the bands from 225 irreducible k-points. The sums over the Fermi surface are at 300 K, without spin–orbit coupling. The plasma frequency is Drude's, unscreened. All electrons are taken to have one mean free path λ, which isn't calculated. Correlations that make electrons heavier are left out."], "structure": {"cell": {"a": 8.159, "c": 3.818}, "sites": [["Y", "4g", 0.1564, 0.6564, 0], ["Ni", "2a", 0, 0, 0], ["Ni", "8j", 0.0782, 0.2118, 0.5], ["C", "2b", 0, 0, 0.5], ["C", "4h", 0.4408, 0.9408, 0.5]], "relaxed_in": "r²SCAN", "starting_structure": "a guess, made by putting other elements into another crystal's structure, and relaxing or resizing it with learned potentials"}, "values": {"plasma_frequency_eV": 1.53, "rms_fermi_velocity_1e5_m_per_s": 1.96, "resistivity_times_mean_free_path_1e-16_ohm_m2": 44.3, "lowest_plasma_frequency_eV": 1.5, "highest_plasma_frequency_eV": 1.58, "resistivity_times_mean_free_path_along_best_axis_1e-16_ohm_m2": 40.2, "resistivity_times_mean_free_path_along_worst_axis_1e-16_ohm_m2": 46.6}, "ground_state": {"method": "r²SCAN", "program": "dft", "energy_above_hull_meV_per_atom": 0, "magnetic_order": "none"}, "notes_on_the_results": {"notes": ["The plasma frequency is 1.50 eV in the ab plane and 1.58 along c, with a root mean square of 1.53. On their own k-mesh, these sums have 0.30 states per eV and atom at the Fermi level.", "The resistivity times λ is 46.6 × 10⁻¹⁶ Ω m² in the ab plane and 40.2 along c, with a harmonic mean of 44.3."]}, "run_times": {"this_property": ["r²SCAN single point with band energies, 5 runs (20 atoms, 180 k-points): from 11 s (bands at 42 k-points) to 44 s (bands at 320 k-points) on 16 vCPUs (AMD EPYC), summing to 2.0 min.", "BoltzTraP2, band interpolation and Boltzmann transport, 3 runs (20 atoms, 8 bands): from 3 s (42 irreducible k-points) to 5 s (96 irreducible k-points) on 4 vCPUs (AMD EPYC), summing to 12 s.", "Together these used 33 vCPU-minutes."]}}